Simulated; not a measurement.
{"property": "nucleation of a metal on a surface: a small cluster, flat against heaped", "metal": "Pd", "atoms": 2, "substrate": "monolayer 1T-PtSe₂", "series": ["Pd clusters on monolayer 1T-PtSe₂, by the number of atoms", "Clusters of 2 atoms on monolayer 1T-PtSe₂, by the metal", "Clusters of 2 Pd atoms, by the substrate"], "slab": "It's one free-standing layer. Its cell has 48 atoms.", "method": "Plane-wave PAW DFT in our DFT code, with a dipole correction, a 2×2 k-mesh and 0.03 eV of Gaussian smearing, from which the energies are extrapolated to none. r²SCAN+rVV10 (cutoff 570 eV) chose the structures. PBEsol (420 eV) and rev-vdW-DF2 (420 eV) relaxed those again wherever they give a value, with no wider search. Each of these has its own lattice constant. HSE06+D3(BJ) (420 eV) gives single points on r²SCAN+rVV10's structures. In our DFT code each final energy had a search for lower electronic states with collinear spins, which doesn't try every magnetic order. There is no spin–orbit, zero-point or thermal term, and no vibrations were calculated. The free atom is in each method's lowest state, which needn't be the real atom's.", "search": "The learned potentials PET-MAD-S v1.6.0 and PET-OMat-S v1.0.0 (with D3) and a third one relaxed 350 random, grown and altered starts, and any that split or came within 4.3 Å of its periodic image was dropped. r²SCAN+rVV10 at 450 eV on a 1×1 k-mesh shifted off Γ began to relax 11 of their low structures, and went on with 6, of which 3 had the full settings. A potential also chose some of the relaxations' steps, but every structure here ends on DFT's own forces (at most 0.06 eV/Å, or 0.08 in the other relaxed methods).", "definitions": "A cluster is heaped if an atom sits on top of others, or stands over 1.2 Å above one and clearly further from the slab, so an upright one counts. Any other is called flat, and can be tilted, puckered or even three-dimensional. Either may be a saddle. One under which a bond of the slab has parted counts apart, as reacted. Reactions, alloying and defects weren't searched for. But for their difference, the energies are of the lower of flat and heaped, and a positive binding is a gain.", "known_errors": "This method missed our own marks against measurements. In r²SCAN+rVV10, dimers' binding on metals had a median error of 47% (0.09 eV; always guessing the measured median gives 34%), too strong in 6 of 14, with the right sign in 10 of 11 changes over 0.1 eV. Lone atoms' binding, nearly all on metals, had a median error of 26% (0.53 eV; always guessing the measured median gives 15%), too strong in 21 of 26, with the right sign in 48 of 62 changes over 0.1 eV. Whether the flat cluster of six is the lower gave the observed wetting in 50 of 59 pairs, and wrongly said 'wets' in 9 and 'does not wet' in 0, while guessing that metals alone are wetted gets 50. No nitride, silica or passivated face was among these. A search of twice the effort from another seed, on 25 random pairs of this sort, ended over 0.1 eV lower for 8 of 129 structures and as much higher for 1 (by at most 1.2 eV, or 11% of that one's binding against free atoms). It found 6 forms that the first hadn't, and missed 3. With a denser mesh (and a metal one layer thicker) or a wider sheet, the binding per atom of 12 clusters of four against free atoms moved by at most 0.09 eV (2%). Heaped less flat moved by at most 0.11 eV (10% of its mean size), but for one case whose new search missed the lowest heap, by 2.0 eV.", "doubts": ["Bulk Pd is magnetic in r²SCAN+rVV10, which the real metal isn't.", "Some of these results are doubtful; see the notes after them."], "energies_eV": {"binding per atom, against lone adatoms": {"r²SCAN+rVV10": 0.11, "PBEsol": 0.1, "rev-vdW-DF2": 0.09, "HSE06+D3(BJ)": 0.08}, "binding of the last atom, against a lone adatom": {"r²SCAN+rVV10": 0.22, "PBEsol": 0.19, "rev-vdW-DF2": 0.18, "HSE06+D3(BJ)": 0.17}, "energy per atom over the bulk metal": {"r²SCAN+rVV10": 1.62, "PBEsol": 1.51, "rev-vdW-DF2": 1.48}, "binding per atom, against free atoms": {"r²SCAN+rVV10": 2.82, "PBEsol": 2.94, "rev-vdW-DF2": 2.55, "HSE06+D3(BJ)": 2.4}}, "agreement_on_the_sign": {"binding per atom, against lone adatoms": "all 4 methods agree"}, "forms_not_found": {"heaped": "Of the heaped structures that r²SCAN+rVV10 followed, 1 became flat."}, "reacted_over_the_lowest_intact_in_r²SCAN+rVV10_eV": -0.14, "structures_in_r²SCAN+rVV10": {"surface_cell_ang": [[14.74, 0.0], [7.37, 12.76]], "flat": {"shape": "a line", "raised_atoms": 0, "distances_between_neighbours_ang": [2.81], "each_atom's_nearest_in_the_slab_ang": ["Se 2.47, Se 2.50, Se 2.66", "Se 2.40, Se 2.45"], "heights_over_the_clean_slab's_highest_atom_but_H_ang": [1.41, 1.53], "largest_move_of_a_slab_atom_but_H_ang": 0.14, "bader_charge_e": 0.16, "atoms'_Hirshfeld_moments_muB": [0.0, 0.0], "moment_of_the_cell_muB": 0.0, "highest_filled_and_lowest_empty_level_on_the_mesh_from_the_vacuum_eV": [-5.19, -4.55], "binding_within_the_cluster_lifted_off_and_frozen_eV": 1.2, "binding_of_that_frozen_cluster_to_the_slab_eV": 4.45, "distance_to_its_periodic_image_ang": 11.9, "atoms_from_its_middle_ang": ["Pd 0.80 1.15 -0.06", "Pd -0.80 -1.15 0.06"], "nearest_slab_atoms_ang": ["Se 0.96 -0.82 -1.54", "Se -2.71 -0.83 -1.46", "Se -0.86 2.34 -1.49", "Se 2.74 2.32 -1.46", "Pt 0.95 1.29 -2.94", "Pt -0.90 -1.91 -2.87", "Se -0.89 -4.00 -1.47"]}, "reacted": {"shape": "a line", "distances_between_neighbours_ang": [2.7], "each_atom's_nearest_in_the_slab_ang": ["Se 2.35, Se 2.60, Se 2.62, Pt 2.68", "Se 2.35, Se 2.60, Se 2.63, Pt 2.68"], "heights_over_the_clean_slab's_highest_atom_but_H_ang": [0.68, 0.68], "slab_bonds_parted": {"Pt–Se": 1}, "largest_move_of_a_slab_atom_but_H_ang": 1.76, "bader_charge_e": 0.22, "atoms'_Hirshfeld_moments_muB": [0.0, 0.0], "moment_of_the_cell_muB": 0.0, "highest_filled_and_lowest_empty_level_on_the_mesh_from_the_vacuum_eV": [-5.09, -4.76], "distance_to_its_periodic_image_ang": 12.0, "atoms_from_its_middle_ang": ["Pd -1.35 0.00 0.00", "Pd 1.35 0.00 0.00"], "nearest_slab_atoms_ang": ["Se 0.00 -1.78 0.74", "Se -1.90 2.47 -0.59", "Se 1.90 2.47 -0.59", "Se -3.79 -0.70 -0.65", "Se 3.79 -0.70 -0.65", "Pt 1.93 -1.77 -1.92", "Pt -1.93 -1.77 -1.92", "Pt 0.00 1.45 -1.93", "Se 1.81 0.34 -3.24", "Se -1.81 0.34 -3.24"]}}, "states_in_HSE06+D3(BJ)": {"flat": {"moment_of_the_cell_muB": 0.0, "highest_filled_and_lowest_empty_level_on_the_mesh_from_the_vacuum_eV": [-5.39, -4.38]}, "clean slab": {"band_edges_from_the_vacuum_on_a_3x3_mesh_through_Gamma_eV": [-6.08, -4.12]}}, "lone_adatom": {"binding_against_the_free_atom_eV": {"r²SCAN+rVV10": 2.71, "PBEsol": 2.84, "rev-vdW-DF2": 2.46, "HSE06+D3(BJ)": 2.31}, "in_r²SCAN+rVV10": {"each_atom's_nearest_in_the_slab_ang": ["Se 2.51, Se 2.52, Se 2.52, Pt 2.84"], "heights_over_the_clean_slab's_highest_atom_but_H_ang": [1.39], "largest_move_of_a_slab_atom_but_H_ang": 0.12, "bader_charge_e": 0.13, "atoms'_Hirshfeld_moments_muB": [0.0], "moment_of_the_cell_muB": 0.0, "highest_filled_and_lowest_empty_level_on_the_mesh_from_the_vacuum_eV": [-5.38, -4.49]}}, "free_atom's_unpaired_electrons": {"r²SCAN+rVV10": 0.0, "PBEsol": 0.0, "rev-vdW-DF2": 0.0, "HSE06+D3(BJ)": 0.0, "r²SCAN+rVV10 in VASP": 0.0}, "bulk_metal_cohesive_energy_eV": {"r²SCAN+rVV10": 4.44, "PBEsol": 4.44, "rev-vdW-DF2": 4.02}, "clean_slab_in_r²SCAN+rVV10": {"band_edges_from_the_vacuum_on_a_3x3_mesh_through_Gamma_eV": [-5.95, -4.36]}, "notes_on_the_results": {"doubts": ["With 2 Pd a reacted structure lies lower in r²SCAN+rVV10, so the intact ones that the energies use are only metastable."]}, "run_times": ["relaxations with a learned potential, and not DFT, 5 runs (49 to 50 atoms): 1 to 11 s each on one shared H100.", "search for a cluster's structures on the learned potential PET-MAD-S v1.6.0, 2 runs (49 to 50 atoms): 81 to 149 s each on 8 vCPUs (AMD EPYC, Intel Xeon).", "search for a cluster's structures on the learned potential PET-OMat-S v1.0.0, 2 runs (49 to 50 atoms): 71 to 175 s each on 8 vCPUs (AMD EPYC).", "r²SCAN+rVV10 points of a first look at a cluster, in our DFT code, 7 runs (49 to 50 atoms): 11 to 17 s each on one H100.", "r²SCAN+rVV10 points of a first look at a cluster (first steps chosen on PET-MAD-S v1.6.0, corrected to them), in our DFT code (50 atoms): 25 s on one H100.", "r²SCAN+rVV10 points of a first look at a cluster (first steps chosen on PET-OMat-S v1.0.0, corrected to them), in our DFT code, 8 runs (49 to 50 atoms): 18 to 26 s each on one H100.", "r²SCAN+rVV10 points that relax a cluster (first steps chosen on PET-OMat-S v1.0.0, corrected to them), in our DFT code, 4 runs (50 atoms): 18 to 40 s each on one H100.", "r²SCAN+rVV10 points that relax a cluster (first steps chosen on PET-MAD-S v1.6.0, corrected to them), in our DFT code (50 atoms): 19 s on one H100.", "r²SCAN+rVV10 points that relax a cluster, in our DFT code (50 atoms): 9 s on one H100.", "r²SCAN+rVV10 points that relax a cluster, with the search for lower states (first steps chosen on PET-OMat-S v1.0.0, corrected to them), in our DFT code, 4 runs (49 to 50 atoms): 35 to 58 s each on one H100.", "PBEsol points that relax a cluster, with the search for lower states (first steps chosen on PET-OMat-S v1.0.0, corrected to them), in our DFT code, 2 runs (49 to 50 atoms): 21 to 29 s each on one H100.", "rev-vdW-DF2 points that relax a cluster, with the search for lower states (first steps chosen on PET-OMat-S v1.0.0, corrected to them), in our DFT code, 2 runs (49 to 50 atoms): 23 s each on one H100.", "HSE06+D3(BJ) single point of a cluster on its slab, with the search for lower states, in our DFT code, 2 runs (49 to 50 atoms): 44 to 52 s each on one H100.", "r²SCAN+rVV10 single points of a cluster lifted off its slab, with the search for lower states, in our DFT code (2 atoms): 10 s on one H100.", "r²SCAN+rVV10 scan of a sheet's lattice constant in our DFT code (3 atoms): 21 s on 8 vCPUs (AMD EPYC).", "r²SCAN+rVV10 relaxation of a clean slab in our DFT code (48 atoms): 205 s on 16 vCPUs (AMD EPYC).", "test of whether clusters break a slab's bonds, on the learned potential PET-MAD-S v1.6.0 (52 atoms): 81 s on 4 vCPUs (Intel Xeon).", "test of whether clusters break a slab's bonds, on the learned potential PET-OMat-S v1.0.0 (52 atoms): 70 s on 4 vCPUs (Intel Xeon).", "PBEsol scan of a sheet's lattice constant in our DFT code (3 atoms): 13 s on 8 vCPUs (AMD EPYC).", "PBEsol relaxation of a clean slab in our DFT code, 2 runs (48 atoms): 14 to 170 s each on 16 vCPUs (AMD EPYC, Intel Xeon).", "rev-vdW-DF2 scan of a sheet's lattice constant in our DFT code (3 atoms): 20 s on 8 vCPUs (AMD EPYC).", "rev-vdW-DF2 relaxation of a clean slab in our DFT code, 2 runs (48 atoms): 17 to 191 s each on 16 vCPUs (AMD EPYC, Intel Xeon).", "r²SCAN+rVV10 single point of a clean slab, with the search for lower states, in our DFT code (48 atoms): 186 s on 16 vCPUs (AMD EPYC).", "r²SCAN+rVV10 states of a free atom in our DFT code (1 atoms): 141 s on 8 vCPUs (AMD EPYC).", "r²SCAN+rVV10 relaxation of a bulk metal in our DFT code (1 atoms): 12 s on 8 vCPUs (AMD EPYC).", "r²SCAN+rVV10 single point of a clean slab, for its band edges, in our DFT code (48 atoms): 9 s on one H200.", "PBEsol single point of a clean slab, with the search for lower states, in our DFT code (48 atoms): 60 s on 16 vCPUs (AMD EPYC).", "PBEsol states of a free atom in our DFT code (1 atoms): 14 s on 8 vCPUs (AMD EPYC).", "PBEsol relaxation of a bulk metal in our DFT code (1 atoms): 7 s on 8 vCPUs (AMD EPYC).", "rev-vdW-DF2 single point of a clean slab, with the search for lower states, in our DFT code (48 atoms): 66 s on 16 vCPUs (AMD EPYC).", "rev-vdW-DF2 states of a free atom in our DFT code (1 atoms): 28 s on 8 vCPUs (AMD EPYC).", "rev-vdW-DF2 relaxation of a bulk metal in our DFT code (1 atoms): 9 s on 8 vCPUs (AMD EPYC).", "HSE06+D3(BJ) single point of a clean slab, with the search for lower states, in our DFT code (48 atoms): 43 s on one H200.", "HSE06+D3(BJ) states of a free atom in our DFT code (1 atoms): 29 s on 8 vCPUs (AMD EPYC).", "HSE06+D3(BJ) single point of a clean slab, for its band edges, in our DFT code (48 atoms): 16 s on one H200."]}